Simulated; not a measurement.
{"property": "local vibrational modes of a defect", "host": "zinc-blende ZnTe", "formula": "ZnTe", "defect": "Al on a site of Zn paired with P on a site of Te", "symbol": "Al_Zn–P_Te", "charge": "0", "space_group_of_the_host": "F-43m", "series": ["Local modes of Al on a site of Zn paired with another defect, in zinc-blende ZnTe", "Local modes of Al_Zn–P_Te in zinc-blende ZnTe, by charge", "Local modes of Al_Zn–P_Te(0) across hosts"], "method": "Every value is calculated by DFT, and not measured, in the plane-wave PAW program VASP 6.6.1, and is in the meta-GGA r²SCAN unless it's under another method's name. The cell has 64 sites, on the lattice of r²SCAN in our DFT code, with a shifted 2×2×2 k-mesh, a cutoff of 500 eV and the PAW files Al, P_GW, Te_GW and Zn_GW. Each run began with a rough one in PBEsol. The form and spin that it starts from were the lowest at this charge in HSE06, in a search of many sites, shapes and spins in our DFT code, on an earlier build, in which this charge is stable for some Fermi levels. That leaves out states whose carrier spreads into the host's bands. Such a search misses a lower form in about 4% of cases. r²SCAN relaxed that start, and moved each light atom (P#2 and Al#1) by ±0.02 Å along three axes. The other force constants began as the perfect supercell's in r²SCAN, with guessed springs for new bonds. Those that a local mode needs were then calculated, by further moves along it, until at least 95% of it lay along calculated moves. That analysis is by our own code. To compare methods, r²SCAN, the screened hybrid HSE06 and the GGAs PBEsol and RPBE were each set to relax the defect in a cell of 64 sites with one k-point, and to move it there along the highest of those modes, up to three (only the highest of a degenerate set), allowing for a small change in their shape. All keep that one lattice. Each method's own would change its values. There is no dispersion term, spin–orbit coupling, temperature or zero-point expansion of the lattice.", "lab_check": "For modes of heavier atoms, r²SCAN passed a check against 45 measured lines in semiconductors, with none in an oxide. It found no mode for one. Its harmonic values of the rest were 2.0% off on average and 9% at worst, and its changes between defects in one host were 8% off, with the right sign in 269 of the 270 that were over 3%. HSE06 was about 2% off, and PBEsol and RPBE 3 to 4% too low. Over both H and heavier atoms, 45 isotope shifts were 4.6% off. Most of the measured lines were read in abstracts, reviews and tables, and no mode in a gap of the host's bands was among them.", "known_error": "No larger cell was tried in this host. In silicon, a cell of this size with this k-mesh mostly gave wavenumbers up to 3% lower than one of 216 sites, and another structure for H beside Pt or Ag. Harder PAW files at 950 eV changed 115 defects' modes by 0.5% on average and 7% at most. Moving every atom changed three defects' by at most 0.2%. A mode near a band's edge can count as local in one cell and not in another, and one can be missed if it's weakly localised, above all in a gap, or if it lies mostly on a displaced neighbour. Under 1,000 cm⁻¹ HSE06's values, which come from its forces, are now and then rough. ", "definitions": "A local mode here lies outside the perfect crystal's phonon bands (over 1% above their top, or in a gap and 2.5% clear of them), and has at least 30% of its kinetic energy on the light atoms and their neighbours. The defect's other atoms may have modes of their own, which are given apart, and only where they were calculated and lie over 2% above the bands. The point group is that of the atoms within about 3 Å of the defect, to 0.05 Å. Modes that it makes degenerate are given as one, at their mean, since the cell's shape and its k-points can split them, and can lower the point group too. Wavenumbers are harmonic unless they're called anharmonic, and are for each element's commonest isotope. Whether a mode shows in infrared absorption or Raman scattering isn't calculated. A light atom's force constants and own wavenumbers are with every other atom held, along its three principal axes, and aren't lines of a spectrum. Its quartiles are those of the wavenumbers among which its kinetic energy along that axis is shared once all atoms move. Inside the host's bands these are rough, since they rest mostly on the perfect crystal's force constants, and are no sharp lines. A small v is a vacancy.", "notes": ["It may have further local modes, whose calculation didn't settle."], "structure_in_r²SCAN": {"shape": "One Al lies on a 4-fold site of Zn, with 1 P at 2.35 Å and 3 Te at 2.69 Å. One P lies on a 4-fold site of Te, with 1 Al at 2.35 Å and 3 Zn at 2.36 Å. Those two atoms are 2.35 Å apart.", "point_group": "C3v", "atoms_Å": {"Al#1": "0.000 0.000 0.000", "P#2": "-1.355 -1.355 1.355", "Zn#3": "0.000 -2.720 2.720", "Zn#4": "-2.720 -2.720 0.001", "Zn#5": "-2.720 0.000 2.720", "Te#6": "1.640 1.640 1.366", "Te#7": "-1.366 1.640 -1.640", "Te#8": "1.640 -1.366 -1.640", "Zn#9": "3.209 0.172 -3.209", "Te#10": "-1.354 -4.383 4.383", "Te#11": "-4.383 -4.383 1.354", "Zn#12": "0.172 3.209 -3.209", "Te#13": "-4.383 -1.354 4.383", "Te#14": "-1.398 1.643 4.404", "Te#15": "1.643 -4.404 1.397"}, "largest_force_left_eV/Å": 0.005}, "electrons_in_r²SCAN": {"net_spin_μB": 0, "least_gap_within_one_spin_at_the_k_point_eV": 2.41, "energies_of_other_net_spins_above_it_unrelaxed_with_64_sites_and_one_k_point_eV": {"2 μB": 2.36}}, "top_of_the_host's_phonon_bands_in_r²SCAN": "204 cm⁻¹, from the force constants of a perfect cell of 216 sites. Those lack the long-range field of the longest longitudinal optical waves, which may lie higher, or in a gap. Without that field a gap among the optical bands can also close, and a mode in it then isn't listed.", "local_modes": [{"r²SCAN_wavenumber_cm⁻¹": 414, "degeneracy": 1, "lies": "104% above the host's phonon bands", "motion": "It's shared by Al#1 and P#2.", "shares_of_its_kinetic_energy": {"Al#1": 0.52, "P#2": 0.47}, "moves_for_a_longest_of_1": {"Al#1": "0.58 0.58 -0.58", "P#2": "-0.51 -0.51 0.51"}, "changes_of_bonds_with_those_moves": {"Al#1–P#2": 1.89, "P#2–Zn#3": -0.32, "P#2–Zn#4": -0.32, "P#2–Zn#5": -0.32, "Al#1–Te#8": -0.43, "Al#1–Te#7": -0.43, "Al#1–Te#6": -0.43}, "direction_of_Al#1's_move": "0° from a ⟨111⟩ direction", "by_method_with_64_sites_and_one_k_point_cm⁻¹": {"r²SCAN": 415, "HSE06": 426, "PBEsol": 402, "RPBE": 420}, "methods'_range_as_%_of_their_mean": 5.7}, {"r²SCAN_wavenumber_cm⁻¹": 326, "degeneracy": 2, "split_in_this_cell_into_cm⁻¹": [326, 326], "lies": "60% above the host's phonon bands", "shares_of_its_kinetic_energy": {"P#2": 0.78, "Zn#3": 0.06, "Zn#4": 0.06, "Zn#5": 0.06, "Al#1": 0.05}, "by_method_with_64_sites_and_one_k_point_cm⁻¹": {"r²SCAN": 326, "HSE06": 328, "PBEsol": 317, "RPBE": 326}, "methods'_range_as_%_of_their_mean": 3.2}, {"r²SCAN_wavenumber_cm⁻¹": 275, "degeneracy": 2, "split_in_this_cell_into_cm⁻¹": [275, 275], "lies": "35% above the host's phonon bands", "shares_of_its_kinetic_energy": {"Al#1": 0.83, "P#2": 0.03, "Te#6": 0.03, "Te#7": 0.03, "Te#8": 0.03}, "by_method_with_64_sites_and_one_k_point_cm⁻¹": {"r²SCAN": 276, "HSE06": 282, "PBEsol": 264, "RPBE": 279}, "methods'_range_as_%_of_their_mean": 6.4}, {"r²SCAN_wavenumber_cm⁻¹": 242, "degeneracy": 1, "lies": "19% above the host's phonon bands", "motion": "It's shared by Al#1 and P#2.", "shares_of_its_kinetic_energy": {"P#2": 0.28, "Al#1": 0.27, "Zn#3": 0.12, "Zn#4": 0.12, "Zn#5": 0.12}, "moves_for_a_longest_of_1": {"Al#1": "0.58 0.58 -0.58", "P#2": "0.55 0.55 -0.55", "Zn#3": "0.22 -0.27 0.27", "Zn#4": "-0.27 -0.27 -0.22", "Zn#5": "-0.27 0.22 0.27", "Te#6": "-0.08 -0.08 -0.01", "Te#7": "0.01 -0.08 0.08", "Te#8": "-0.08 0.01 0.08"}, "changes_of_bonds_with_those_moves": {"P#2–Zn#3": 0.76, "P#2–Zn#4": 0.76, "P#2–Zn#5": 0.76, "Al#1–Te#8": -0.52, "Al#1–Te#7": -0.52, "Al#1–Te#6": -0.51}, "direction_of_P#2's_move": "0° from a ⟨111⟩ direction"}, {"r²SCAN_wavenumber_cm⁻¹": 160, "degeneracy": "none, as these are two separate modes, which are given here at their mean", "split_in_this_cell_into_cm⁻¹": [162, 157], "lies": "in the gap between the host's phonon bands, from 142 to 164 cm⁻¹", "motion": "It's mostly a motion of other atoms, with under a tenth of its kinetic energy on P#2 and Al#1.", "shares_of_its_kinetic_energy": {"Zn#9": 0.09, "Zn#12": 0.08, "Zn#5": 0.06, "Zn#3": 0.06, "Zn#4": 0.06, "Te#6": 0.06, "Te#8": 0.05, "Te#7": 0.04, "P#2": 0.03, "Al#1": 0.02}}, {"r²SCAN_wavenumber_cm⁻¹": 150, "degeneracy": "unclear, as this calculation mixes a degenerate pair with a single mode beside it", "split_in_this_cell_into_cm⁻¹": [151, 149], "lies": "in the gap between the host's phonon bands, from 142 to 164 cm⁻¹", "motion": "It's mostly a motion of other atoms, with under a tenth of its kinetic energy on P#2 and Al#1.", "shares_of_its_kinetic_energy": {"Zn#5": 0.23, "Zn#4": 0.17, "Zn#3": 0.13, "Te#14": 0.09, "Te#11": 0.06, "Te#10": 0.04, "Te#15": 0.04}}, {"r²SCAN_wavenumber_cm⁻¹": 149, "degeneracy": "unclear, as this cell splits it from a partner, or mixes it with another mode, or its partner was missed", "lies": "in the gap between the host's phonon bands, from 142 to 164 cm⁻¹", "motion": "It's mostly a motion of other atoms, with under a tenth of its kinetic energy on P#2 and Al#1.", "shares_of_its_kinetic_energy": {"Zn#5": 0.33, "Te#13": 0.17, "Zn#3": 0.09, "Zn#4": 0.06, "Te#10": 0.05, "Te#14": 0.02}, "moves_for_a_longest_of_1": {"Al#1": "-0.07 -0.05 0.07", "P#2": "-0.08 -0.12 0.08", "Zn#3": "-0.27 -0.45 0.00", "Zn#4": "-0.40 0.16 0.08", "Zn#5": "-0.37 -0.77 0.52", "Te#6": "0.04 0.05 0.06", "Te#7": "-0.08 0.04 -0.02", "Te#8": "0.06 -0.06 -0.03", "Zn#9": "-0.01 0.21 0.00", "Te#10": "0.11 0.17 -0.17", "Te#11": "0.10 0.10 -0.06", "Zn#12": "0.10 0.01 -0.11", "Te#13": "0.32 0.24 -0.30", "Te#14": "0.07 0.12 0.12", "Te#15": "-0.02 0.03 0.05"}, "changes_of_bonds_with_those_moves": {"Al#1–Te#8": 0.14, "Al#1–Te#7": 0.12, "Al#1–Te#6": 0.12}}, {"r²SCAN_wavenumber_cm⁻¹": 148, "degeneracy": "unclear, as this cell splits it from a partner, or mixes it with another mode, or its partner was missed", "lies": "in the gap between the host's phonon bands, from 142 to 164 cm⁻¹", "motion": "It's mostly a motion of other atoms, with under a tenth of its kinetic energy on P#2 and Al#1.", "shares_of_its_kinetic_energy": {"Zn#3": 0.3, "Zn#4": 0.19, "Te#10": 0.1, "Te#11": 0.07, "Zn#5": 0.04, "Te#15": 0.03}, "moves_for_a_longest_of_1": {"P#2": "0.06 -0.02 0.05", "Zn#3": "0.85 0.42 -0.31", "Zn#4": "-0.27 -0.33 0.67", "Zn#5": "0.05 -0.23 0.27", "Zn#9": "0.07 0.05 0.10", "Te#10": "-0.21 -0.25 0.24", "Te#11": "0.20 0.21 -0.17", "Zn#12": "-0.22 0.06 -0.01", "Te#13": "0.06 0.06 -0.08", "Te#14": "0.01 -0.04 -0.05", "Te#15": "-0.12 0.13 0.13"}}], "light_atoms_in_r²SCAN": [{"atom": "P#2", "neighbours_Å": {"Al#1": 2.346, "Zn#3": 2.359, "Zn#4": 2.359, "Zn#5": 2.359}, "principal_axes": [{"axis": "-0.57 -0.58 0.58", "force_constant_eV/Å²": 11.6, "own_wavenumber_cm⁻¹": 319, "quartiles_cm⁻¹": [240, 240, 410]}, {"axis": "-0.81 0.53 -0.28", "force_constant_eV/Å²": 10.0, "own_wavenumber_cm⁻¹": 296, "quartiles_cm⁻¹": [330, 330, 330]}, {"axis": "0.15 0.62 0.77", "force_constant_eV/Å²": 9.99, "own_wavenumber_cm⁻¹": 296, "quartiles_cm⁻¹": [330, 330, 330]}]}, {"atom": "Al#1", "neighbours_Å": {"P#2": 2.346, "Te#8": 2.692, "Te#7": 2.692, "Te#6": 2.692}, "principal_axes": [{"axis": "-0.58 -0.58 0.58", "force_constant_eV/Å²": 10.8, "own_wavenumber_cm⁻¹": 329, "quartiles_cm⁻¹": [240, 410, 410]}, {"axis": "-0.29 0.81 0.52", "force_constant_eV/Å²": 6.86, "own_wavenumber_cm⁻¹": 263, "quartiles_cm⁻¹": [280, 280, 280]}, {"axis": "-0.76 0.13 -0.63", "force_constant_eV/Å²": 6.85, "own_wavenumber_cm⁻¹": 263, "quartiles_cm⁻¹": [270, 270, 270]}]}], "bonds_by_method_with_64_sites_and_one_k_point_Å": {"Al#1–P#2": {"r²SCAN": 2.346, "HSE06": 2.337, "PBEsol": 2.361, "RPBE": 2.343}}, "host_crystal": {"primitive_cell_Å": ["3.0570 -3.0570 0.0000", "-3.0570 0.0000 -3.0570", "3.0570 3.0570 0.0000"], "supercell_matrices": {"64 sites": [[-2, -4, -2], [-2, 0, 2], [-2, 0, -2]]}}, "run_times": ["r²SCAN relaxation, force constants and local modes, in VASP, in the small cell, on a 2×2×2 k-mesh (64 atoms): 12,841 s on 32 vCPUs (Intel Xeon).", "r²SCAN relaxation and displacements, in VASP, in the small cell (64 atoms): 1,160 s on 16 vCPUs (AMD EPYC).", "HSE06 relaxation and displacements, in VASP, in the small cell (64 atoms): 3,165 s on 32 vCPUs (AMD EPYC).", "PBEsol relaxation and displacements, in VASP, in the small cell (64 atoms): 721 s on 16 vCPUs (AMD EPYC).", "RPBE relaxation and displacements, in VASP, in the small cell (64 atoms): 695 s on 16 vCPUs (AMD EPYC).", "r²SCAN single point at another spin, in VASP, in the small cell (64 atoms): 202 s on 32 vCPUs (AMD EPYC)."]}